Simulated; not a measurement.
{"series": "Adsorption of the fluoromethanes on bare GaN(10-10)", "what_changes": "the number of F", "about": "These values are gathered from the members' own records, and the series may have further members that aren't given here. A pair of members is compared in the methods that have both. The methods disagree on it if two put it in opposite orders, each by more than any stated margin, and it's otherwise too close to tell if one is within that margin. Signs are counted likewise. A percentage is null where the mean size is within the margin. Agreement between methods doesn't show that they're right.", "quantities": [{"quantity": "adsorption energy, in eV", "methods_and_checks": ["Plane-wave PAW DFT, with one adsorbate in a periodic slab's cell. A learned potential proposed the poses, r²SCAN+rVV10 relaxed the best, and the other functionals took its lowest structure, which they relaxed again on metals and left as it was elsewhere, so another form may be lower in them. Each value is for the lowest structure found in which the adsorbate stays whole, counted from the clean slab and the free adsorbate, and is negative for binding. A member that reacted in every start, or in effect in its lowest structure, is missing. Reactions weren't searched for and no barrier was calculated, so a member with no remark on a lower product may be only metastable too. Members can also differ in their cell, as each one's coverage shows, and unlike surfaces in their slab's thickness and in how fully they're ended."], "members": [{"member": "CH4", "note": "1.0 per nm²; no bond to the surface; its class is unchecked against measurements", "r²SCAN+rVV10": -0.28, "rev-vdW-DF2": -0.2, "RPBE-D3": -0.21, "HSE06-D3": -0.29, "ωB97M-V": -0.3}, {"member": "CHF3", "note": "1.0 per nm²; no bond to the surface; its class is unchecked against measurements", "r²SCAN+rVV10": -0.59, "rev-vdW-DF2": -0.42, "RPBE-D3": -0.33, "HSE06-D3": -0.48, "ωB97M-V": -0.62}, {"member": "CF4", "note": "1.0 per nm²; no bond to the surface; its class is unchecked against measurements", "r²SCAN+rVV10": -0.32, "rev-vdW-DF2": -0.2, "RPBE-D3": -0.15, "HSE06-D3": -0.23, "ωB97M-V": -0.32}], "agreement": {"margin": 0.05, "all methods": {"on_each_member's_sign": {"agree": 3, "disagree": 0}, "on_each_pair's_order": {"agree": 2, "disagree": 0, "too_close_to_tell": 1}}, "rev-vdW-DF2 against r²SCAN+rVV10": {"on_each_member's_sign": {"agree": 3, "disagree": 0}, "on_each_pair's_order": {"agree": 2, "disagree": 0, "too_close_to_tell": 1}, "mean_difference": 0.123, "mean_absolute_difference_as_percent_of_the_mean_size": 31.1, "mean_absolute_difference_in_changes_between_members_as_percent_of_their_mean_size": 29.0}, "RPBE-D3 against r²SCAN+rVV10": {"on_each_member's_sign": {"agree": 3, "disagree": 0}, "on_each_pair's_order": {"agree": 2, "disagree": 0, "too_close_to_tell": 1}, "mean_difference": 0.167, "mean_absolute_difference_as_percent_of_the_mean_size": 42.0, "mean_absolute_difference_in_changes_between_members_as_percent_of_their_mean_size": 61.3}, "HSE06-D3 against r²SCAN+rVV10": {"on_each_member's_sign": {"agree": 3, "disagree": 0}, "on_each_pair's_order": {"agree": 2, "disagree": 0, "too_close_to_tell": 1}, "mean_difference": 0.0633, "mean_absolute_difference_as_percent_of_the_mean_size": 17.6, "mean_absolute_difference_in_changes_between_members_as_percent_of_their_mean_size": 38.7}, "ωB97M-V against r²SCAN+rVV10": {"on_each_member's_sign": {"agree": 3, "disagree": 0}, "on_each_pair's_order": {"agree": 2, "disagree": 0, "too_close_to_tell": 1}, "mean_difference": -0.0167, "mean_absolute_difference_as_percent_of_the_mean_size": 4.2, "mean_absolute_difference_in_changes_between_members_as_percent_of_their_mean_size": 9.7}}}]}